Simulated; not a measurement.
{"property": "binding of a point defect to a dislocation", "host": "Ag", "host_structure": "fcc", "dislocation": "1/2⟨110⟩ edge dislocation", "burgers_vector": "1/2⟨110⟩, 2.87 Å long", "line": "⟨112⟩", "glide_plane": "{111}", "defect": "Cu in place of Ag", "series": ["Substitutes for Ag, and its vacancy, at the 1/2⟨110⟩ edge dislocation in Ag, by defect", "Cu in place of Ag at the dislocations of Ag, by dislocation", "Substitutional Cu at the 1/2⟨110⟩ edge dislocation in fcc elements, by host"], "definition": "The defect's energy in the perfect crystal less that at its best place found at the core, each over the same cell without it, so that a positive value means attraction. The defect is defined by the atoms added and removed, and may take any shape.", "cell": "A periodic cell of 744 atoms, 9.9 Å long along the line, has two straight dislocations of opposite sign. Each lies 25 Å from the nearest other, and the cell was strained to cancel its mean normal stresses across the line, which leaves shear stresses of up to 0.5 GPa. Like dislocations repeat every 45 Å on a glide plane, which makes a split or spread core narrower than a lone one. One dislocation takes the defect.", "method": "Plane-wave PAW DFT in our DFT code, at 0 K, with no vibrations or spin–orbit coupling. Every run has a cutoff of 330 eV (the middle of its fade, and below the program's default for many elements), with our DFT code's larger frozen core for Ag, and Gaussian smearing of 0.25 eV. PBEsol relaxed the structures, at its own lattice. The values in r²SCAN and RPBE are single points on those, scaled to each one's own volume. Each supercell's energy follows our DFT code's search for lower electronic states, magnetic ones included. The reference is a perfect supercell of 288 atoms with the same length along the line. Forces are under 0.02 eV/Å, with the atoms over 11 Å across the line from the defect held, on a 1×1×2 k-mesh that is shifted by a quarter step. Half-shifted meshes of 2×2×6 and 3×3×6 in the two cells, run from the same moments with no new search, change PBEsol's binding by +0.00 eV, which is added to each method's value. They also decide between places within 0.08 eV.", "search": "At the core the learned potential PET-MAD made 39 relaxations, from unlike sites and from random leaps. DFT relaxed 5 structures: the lowest of those and some sites picked for their strain or bonding. The perfect crystal was searched likewise, with 1 in DFT.", "known_errors": "This kind of calculation narrowly missed its check against measurements. r²SCAN gave 9 of 13 bindings within a factor of 1.5 (median error 18%), while H in Al, N in Fe, O in Ta and Ag in Al were 36 to 70% too weak. Differences between like cases had 13 of 16 signs right, but a median error of 53%, where 50% was allowed. That covers only the hosts Al, Fe, Ni, Cu, Ag, Ta and W. In a test with embedded-atom potentials, this cell bound a vacancy 16% more strongly in Al and 26% more strongly in Cu than a cell over twice as wide. In 5 DFT repeats, a line at least half as long again changed the binding by 0.015 eV (3%) on average. In 11 random cases, a search twice as wide and from another seed changed none by over 0.03 eV (3%). On nine bindings in Al, Cu, Mo and W, eight of them in smaller cells, r²SCAN in VASP differed by 0.012 eV (2%) on average, and by at most 0.035 eV (9%). On 27 in Al, Nb and Ta it differed by 0.029 eV (4%) on average, and most for Fe, whose moments differed too: by 0.12 eV (14%) in Ta, and by 0.23 eV in Nb, where our DFT code found no binding. In 58 tests of r²SCAN, PBEsol and RPBE on small cells, these settings gave forces within 0.5% of those at 600 eV with the default cores.", "binding_energy_eV": {"PBEsol": 0.16, "r²SCAN": 0.15, "RPBE": 0.13}, "agreement": "All find attraction. They span 0.03 eV, or 20% of their mean size.", "by_place": {"about": "PBEsol's binding at each unlike place that it relaxed, on the relaxations' mesh, plus the finer meshes' change of the best place's binding. So the other rows can be 0.1 eV off.", "columns": ["x from the core's middle (Å)", "y", "the clean site's volume (% over the crystal's)", "nearest atoms", "binding (eV)"], "rows": [[-5.4, -0.9, -2.0, "11 Ag at 2.65–2.91 Å", 0.16], [-4.0, -0.9, -1.9, "11 Ag at 2.65–2.91 Å", 0.15], [-5.5, -3.2, -2.1, "12 Ag at 2.72–2.86 Å", 0.09], [18.1, -0.4, 0.0, "12 Ag at 2.80–2.84 Å", 0.0, "between the dislocations"], [-6.1, 1.6, 5.7, "12 Ag at 2.72–3.31 Å", -0.12]]}, "structures_in_PBEsol": {"about": "Of the main states. Atoms are given in Å from the guest, with z along the line, and at the core y normal to {111}. The crystal's nearest neighbours are 2.87 Å apart. A Löwdin charge depends on its basis, and suits only a comparison of the two places.", "clean_core": {"atoms_unlike_the_crystal's_by_common_neighbour_analysis_in_4.96_ang_of_line": {"hcp": 12, "other": 9}}, "at_the_core": {"ang_from_the_core's_middle": 5.5, "side": "the extra half-plane's (compressed)", "clean_site's_Voronoi_volume_percent_over_the_crystal's": -2.0, "nearest_atoms": "11 Ag at 2.65–2.91 Å", "ang_off_its_site": 0.06, "host_atoms_that_moved_over_0.3_bonds": 0, "Lowdin_charge_e": 0.24, "moment_added_to_the_cell_muB": 0.0, "atoms": ["Cu 0.00 0.00 0.00", "Ag 2.65 0.08 -0.15", "Ag -2.65 0.18 0.15", "Ag 1.32 0.07 2.34", "Ag -1.32 0.11 -2.34", "Ag -0.63 2.38 1.19", "Ag 1.29 -2.29 -0.84", "Ag -1.46 -2.24 -0.75", "Ag 0.86 2.36 -1.19", "Ag -0.08 -2.28 1.66", "Ag 1.36 0.02 -2.56", "Ag -1.36 0.07 2.56", "Ag -2.21 2.54 -1.32", "Ag 2.45 2.44 1.31", "Ag 2.69 -2.32 1.60", "Ag -0.08 -2.31 -3.29", "Ag -2.87 -2.21 1.76"]}, "in_the_perfect_crystal": {"nearest_atoms": "12 Ag at 2.82–2.83 Å", "ang_off_its_site": 0.0, "host_atoms_that_moved_over_0.3_bonds": 0, "Lowdin_charge_e": 0.25, "moment_added_to_the_cell_muB": 0.0, "atoms": ["Cu 0.00 0.00 0.00", "Ag -2.82 0.00 0.00", "Ag 0.00 2.30 -1.63", "Ag 2.82 0.00 0.00", "Ag 0.00 -2.30 1.63", "Ag -1.41 2.30 0.82", "Ag 1.41 2.30 0.82", "Ag -1.41 -2.30 -0.82", "Ag 1.41 -2.30 -0.82", "Ag -1.41 0.00 2.45", "Ag -1.41 0.00 -2.45", "Ag 1.41 0.00 -2.45", "Ag 1.41 0.00 2.45", "Ag -2.87 2.34 -1.65", "Ag -2.87 -2.34 1.65", "Ag 2.87 2.34 -1.65", "Ag 2.87 -2.34 1.65", "Ag 0.00 2.34 3.32", "Ag 0.00 -2.34 -3.32"]}}, "run_times": ["PBEsol relaxation of the host alone in the dipole's cell, with a search for lower electronic states, in our DFT code (744 atoms): 207 s on one H200.", "a search of a defect's sites and shapes, with the learned potential PET-MAD, 2 runs (288 to 744 atoms): 95 to 243 s each on 16 vCPUs (AMD EPYC, Intel Xeon).", "PBEsol relaxation of the defect in the dipole's cell, with a search for lower electronic states, in our DFT code, 5 runs (744 atoms): 231 to 247 s each on one H100.", "PBEsol single point of the host alone in the dipole's cell, on a finer mesh, in our DFT code (744 atoms): 96 s on one H200.", "PBEsol single point of the defect in the dipole's cell, on a finer mesh, in our DFT code, 3 runs (744 atoms): 245 to 249 s each on one H100.", "r²SCAN single point of the defect in the dipole's cell, with a search for lower electronic states, in our DFT code (744 atoms): 330 s on one H100.", "r²SCAN single point of the host alone in the dipole's cell, with a search for lower electronic states, in our DFT code (744 atoms): 300 s on one H100.", "RPBE single point of the defect in the dipole's cell, with a search for lower electronic states, in our DFT code (744 atoms): 219 s on one H100.", "RPBE single point of the host alone in the dipole's cell, with a search for lower electronic states, in our DFT code (744 atoms): 197 s on one H200.", "PBEsol relaxation of the host alone in the perfect supercell, with a search for lower electronic states, in our DFT code (288 atoms): 394 s on 32 vCPUs (AMD EPYC).", "PBEsol relaxation of the defect in the perfect supercell, with a search for lower electronic states, in our DFT code (288 atoms): 34 s on one H100.", "PBEsol single point of the host alone in the perfect supercell, on a finer mesh, in our DFT code (288 atoms): 27 s on one H200.", "PBEsol single point of the defect in the perfect supercell, on a finer mesh, in our DFT code (288 atoms): 32 s on one H100.", "r²SCAN single point of the defect in the perfect supercell, with a search for lower electronic states, in our DFT code (288 atoms): 43 s on one H100.", "r²SCAN single point of the host alone in the perfect supercell, with a search for lower electronic states, in our DFT code (288 atoms): 821 s on 32 vCPUs (AMD EPYC).", "RPBE single point of the defect in the perfect supercell, with a search for lower electronic states, in our DFT code (288 atoms): 30 s on one H100.", "RPBE single point of the host alone in the perfect supercell, with a search for lower electronic states, in our DFT code (288 atoms): 510 s on 32 vCPUs (AMD EPYC)."]}